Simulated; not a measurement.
{"capacitor": "A film of polar (Pca2₁) Hf₀.₅Zr₀.₅O₂ (001), 8 cation planes thick, at the polar bulk's lattice, between Ta-ended TaN(111) electrodes, polarised upwards, with one O vacancy in the outermost layer at the top face", "model": "It's a periodic stack at 0 K, which starts as one domain with abrupt, coherent interfaces, though the search may move their outermost anions. One slab of the electrode joins the film's top to the next image's bottom, which shorts the capacitor. The cell's area is 79.2 Å², each plane has 6 of the film's cations, and the electrodes are strained onto it. The alloy is one ordered arrangement, with the same composition in every layer, so its gap can differ from a random alloy's. Unless a change is named, the film starts stoichiometric, with each face ending in half of a plane of O, one for each outermost cation. Polarisation is counted from the cubic fluorite's, with every O kept between its two planes of cations.", "method": "Plane-wave PAW DFT in VASP 6.6.1 at 520 eV, with 2 irreducible k-points, Gaussian smearing of 0.15 eV and no spin. For each face the learned potential PET-MAD proposed structures, from a basin-hopping search of the registry and the outermost atoms' places, at one orientation of the electrode. Where it found several low ones, they were ranked by three DFT steps each, in a film of 6 cation planes whose middle was held as in the bulk. The whole stack's atoms and its third cell vector were then relaxed in r²SCAN+rVV10, with PET-MAD proposing the steps. Every other method is a single point on that structure. In that relaxed stack PET-MAD tried 18 anions to take. After three DFT steps its best starts had 0.00 eV, 0.36 eV, 0.00 eV (from the unrelaxed site) and 0.59 eV over the one that was relaxed in r²SCAN+rVV10, as a neutral cell. The defect repeats every 79 Å² (1.3×10¹⁴ cm⁻²), with its nearest image 5.2 Å away. A defect can trade electrons with the electrodes, and a charged one is then a sheet of charge, which can cost more than a dilute one would. The O goes to O₂ at 0 K, with no zero-point energy or correction of the molecule's binding. Where atoms took each other's sites, the defect is given where it ended. The emptied site is carried with the cation planes beside it. The bands' shifts are those of the electrostatic potential at the cations. A barrier is the distance from the Fermi level to the film's band edge, extrapolated to its outermost cations along the straight line of the electrostatic potential at its middle's atoms, whose slope is the field. In a polar (001) fluorite that line is fitted with a tail from each face, which falls to 31% a plane, so its field is the one that the middle would have without the faces' distortions. r²SCAN+rVV10's edges are those of a crystal that repeats the film's middle, on a Γ-centred mesh and without spin–orbit coupling. A layer's offset is null where it lacks a fifth or more of the bulk's anions. The outermost layer has the O on both sides of the outermost cations.", "known_errors": "These energies have no measured values to be checked against. Faces of nearly the same energy can have very different barriers, and the search can miss a lower one. Between HfO₂, Hf₀.₅Zr₀.₅O₂ and ZrO₂ on one electrode, beyond the usual shift between those films, 30% of the barriers differed by over 0.25 eV (14% of their mean), and the worst by 2.5 eV, which can reverse the change on switching. So such a difference may come from the face that was found, and not from the film or electrode.", "numerical_checks": "The relaxation took 6 DFT points, and left a largest force of 0.025 eV/Å. A single point with spin ended with moments of up to 0.13 µB, on Zr, and an energy 0.023 eV a cell lower.", "the_film's_bulk": {"lattice": "stress-free", "atoms_in_its_cell": 12, "that_cell's_r²SCAN+rVV10_edges_A": [5.245, 5.035, 5.057], "angles_deg": [90.0, 90.0, 90.0], "gaps_eV": {"r²SCAN+rVV10": 4.59, "PBEsol": 4.03, "LDA": 3.97, "RPBE": 4.14, "TASK": 5.33, "HSE06": 5.75}, "the_polar_phase's_r²SCAN+rVV10_polarisation_across_the_film_uC_per_cm2": 54.7, "its_PBEsol_optical_permittivity": 5.22}, "the_electrodes": {"crystal": "rock-salt TaN", "face": "Ta-ended TaN(111)", "r²SCAN+rVV10_bulk_a_b_c_A": [4.387, 4.387, 4.387], "principal_strains_to_fit_the_film_percent": [-2.4, -2.6], "atomic_planes": 7, "atoms_in_its_first_plane": {"Ta": 10}}, "energy_to_make_it_eV": {"r²SCAN+rVV10": 4.63, "PBEsol": 4.31, "LDA": 4.82, "RPBE": 3.77, "the_methods_agree_in_sign": "yes", "PBEsol_on_a_finer_k-mesh": 4.32, "r²SCAN+rVV10_with_spin": 4.63}, "without_the_defect": {"outcome": "It stays polar, with 112% of the bulk's polarisation across its middle.", "r²SCAN+rVV10_barriers_at_the_bottom_and_top_eV": {"for_electrons": [1.02, 1.85], "for_holes": [3.61, 2.78]}, "r²SCAN+rVV10_upward_field_MV_per_cm": 4.7}, "r²SCAN+rVV10_surroundings": {"the_emptied_site": {"height_above_the_bottom_cation_plane_A": 18.49, "its_nearest_atoms_before_A": "Ta 2.12; Hf 2.13; Zr 2.13; Ta 2.39; O 2.60; O 2.69; O 2.96", "and_after_A": "Zr 2.03; Hf 2.19; Ta 2.25; Ta 2.42; O 2.64; O 2.70; O 2.84"}, "electrons_that_the_electrode's_own_atoms_gain_at_the_bottom_and_top_by_Bader": [0.0, 0.89], "cation_planes_from_the_bottom": {"height_A": [0.0, 2.49, 5.02, 7.54, 10.06, 12.58, 15.09, 17.59], "cations'_offset_above_their_layer's_anions_A": [null, 0.3, 0.31, 0.32, 0.32, 0.33, 0.32, null], "that_offset_in_the_bulk_A": [0.29, 0.29, 0.29, 0.29, 0.29, 0.29, 0.29, 0.29], "states_at_the_Fermi_level_per_eV_and_cation": [0.25, 0.012, 0.0012, 0.00011, 6.4e-05, 0.00082, 0.0095, 0.16], "cations'_mean_Bader_charge_e": [2.32, 2.66, 2.67, 2.67, 2.67, 2.67, 2.66, 2.09], "that_offset_without_the_defect_A": [null, 0.31, 0.32, 0.32, 0.32, 0.33, 0.32, null], "the_defect's_shift_of_the_bands_against_the_Fermi_level_eV": [0.0, -0.01, -0.02, -0.03, -0.04, -0.05, -0.06, -0.03]}}, "r²SCAN+rVV10_structure": {"formula": "O95Hf24Zr24Ta40N30", "cell_A": [[5.245, 0.0, 0.0], [0.005, 15.105, 0.0], [1.75, 1.317, 31.029]], "only_these_atoms_are_printed": "those within 4.5 Å of the defect", "the_emptied_site_x_y_z_A": [1.72, 1.25, 18.49], "atoms_x_y_z_A": "Zr 2.57 2.54 15.02; Hf 5.13 14.94 15.12; O 3.38 0.81 15.62; O 0.86 1.52 15.80; O 1.45 3.98 16.28; O 4.14 3.56 16.38; O 3.99 13.58 16.42; O 1.32 14.06 16.47; Hf 0.37 2.63 17.48; Hf 0.16 12.61 17.57; Zr 2.88 4.75 17.59; Zr 2.90 14.91 17.67; O 2.08 11.94 17.87; O 4.38 1.15 18.01; Ta 4.33 1.57 19.97; Ta 1.80 3.09 20.05; Ta 4.44 13.52 20.29; Ta 1.81 0.01 20.37; N 0.03 3.00 21.31; N 5.20 0.10 21.32; N 2.60 13.55 21.52; N 2.62 1.60 21.52; Ta 0.72 1.53 22.75"}, "notes_on_the_results": {"doubts": ["In this stack, the bottom electrode's plane 1, counted from the film, slid over the next by 1.7 Å, out of its crystal's stacking.", "In the capacitor that it's compared with, the bottom electrode's plane 1, counted from the film, slid over the next by 1.7 Å, out of its crystal's stacking."]}, "run_times": ["r²SCAN+rVV10 relaxation of the film's bulk crystal in VASP (12 atoms): 974 s on 32 vCPUs (AMD EPYC).", "r²SCAN+rVV10, PBEsol, LDA, RPBE, TASK band edges of the film's bulk crystal in VASP (12 atoms): 110 s on 32 vCPUs (AMD EPYC).", "HSE06 band edges of the film's bulk crystal in VASP (12 atoms): 2,856 s on 32 vCPUs (AMD EPYC).", "r²SCAN+rVV10 Berry phases and PBEsol optical permittivity of the film's bulk crystal in VASP (12 atoms): 1,084 s on 32 vCPUs (AMD EPYC).", "r²SCAN+rVV10 relaxation of an electrode's bulk crystal in VASP (8 atoms): 528 s on 16 vCPUs (AMD EPYC).", "r²SCAN+rVV10 relaxation and single points of a molecule in VASP (2 atoms): 313 s on 16 vCPUs (AMD EPYC).", "search for an interface's structure with the learned potential PET-MAD, 2 runs (142 atoms): 635 to 644 s each on 32 vCPUs (AMD EPYC, Intel Xeon).", "first relaxation of a capacitor with the learned potential PET-MAD, 7 runs (178 to 214 atoms): 24 to 48 s each on 8 vCPUs (AMD EPYC, Intel Xeon).", "r²SCAN+rVV10 relaxation of a capacitor in VASP, with steps from PET-MAD, 12 runs (178 to 214 atoms): 2,702 to 5,963 s each on 32 vCPUs (AMD EPYC).", "search for a defect's site with the learned potential PET-MAD, 2 runs (214 atoms): 73 to 111 s each on 32 vCPUs (AMD EPYC, Intel Xeon).", "r²SCAN+rVV10 single point of a capacitor in VASP, with Bader charges by critic2, 2 runs (213 to 214 atoms): 1,119 to 1,546 s each on 32 vCPUs (AMD EPYC, Intel Xeon).", "PBEsol, LDA, RPBE single points of a capacitor in VASP, 2 runs (213 to 214 atoms): 1,859 to 1,946 s each on 32 vCPUs (AMD EPYC).", "PBEsol single point of a capacitor in VASP, 2 runs (213 to 214 atoms): 1,681 to 2,198 s each on 32 vCPUs (AMD EPYC).", "r²SCAN+rVV10 single point of a capacitor with spin in VASP, 2 runs (213 to 214 atoms): 3,300 to 3,561 s each on 32 vCPUs (AMD EPYC).", "TASK single point of a capacitor in VASP (214 atoms): 1,673 s on 32 vCPUs (AMD EPYC).", "r²SCAN+rVV10 band edges and Berry phase of a crystal that repeats the film's middle in VASP (12 atoms): 333 s on 32 vCPUs (AMD EPYC)."]}